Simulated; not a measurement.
{"series": "Pairs of Hf on a site of Al with a defect on a site of Al in wurtzite AlN, at the charge -2", "what_changes": "the partner", "about": "These values are gathered from the members' own records, and the series may have further members that aren't given here. A pair of members is compared in the methods that have both. The methods disagree on it if two put it in opposite orders, each by more than any stated margin, and it's otherwise too close to tell if one is within that margin. Signs are counted likewise. A percentage is null where the mean size is within the margin. Agreement between methods doesn't show that they're right.", "quantities": [{"quantity": "the relaxation volume with the Fermi level tied to the valence band's edge, in Å³", "methods_and_checks": ["Plane-wave PAW DFT, from supercells' stresses, with each method on its own lattice. Against measurements, and as a share of their mean size, HSE06 missed the volumes of 12 dopants in Si, Ge, GaAs and diamond by 20% on average, the pressure shifts of 16 levels in Si, Ge, GaAs and InP by 19%, and the traceless dipoles of 6 defects in Si and diamond by 26%, with every clear sign right. Most of those levels' shifts are largely the band's own. No other host was checked, and so no oxide or nitride."], "members": [{"member": "Ge on a site of Al", "HSE06": 17.8, "DD-r²SCAN": 17.6, "r²SCAN": 17.8}, {"member": "a vacancy of Al", "HSE06": 10.3, "DD-r²SCAN": 10.2, "r²SCAN": 9.9}], "agreement": {"margin": 0.7, "all methods": {"on_each_member's_sign": {"agree": 2, "disagree": 0}, "on_each_pair's_order": {"agree": 1, "disagree": 0}}, "DD-r²SCAN against HSE06": {"on_each_member's_sign": {"agree": 2, "disagree": 0}, "on_each_pair's_order": {"agree": 1, "disagree": 0}, "mean_difference": -0.15, "mean_absolute_difference_as_percent_of_the_mean_size": 1.1, "mean_absolute_difference_in_changes_between_members_as_percent_of_their_mean_size": 1.3}, "r²SCAN against HSE06": {"on_each_member's_sign": {"agree": 2, "disagree": 0}, "on_each_pair's_order": {"agree": 1, "disagree": 0}, "mean_difference": -0.2, "mean_absolute_difference_as_percent_of_the_mean_size": 1.4, "mean_absolute_difference_in_changes_between_members_as_percent_of_their_mean_size": 5.3}}}]}